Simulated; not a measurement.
{"formula": "Sr3Lu4O9", "space_group": "R3", "property": "Bader charges", "method": {"name": "r²SCAN, with Bader's analysis of the density", "program": "our DFT code", "known_error": "In our tests on over 100 crystals, our DFT code's and VASP's mean charges of an element differed by 0.01 e in the median, and by about 0.3 e at most, in perchlorates, where our DFT code's match a calculation with all the electrons."}, "notes": ["A Bader charge is not an oxidation state: in a salt it's usually smaller, and in an alloy it also counts how the atoms share the space.", "Our own script averages the atoms' charges, and gives any maximum of the density on a bond between two like atoms of a non-metal or metalloid to those atoms.", "The remaining notes are on the crystal's structure and ground state.", "The gap in r²SCAN is typically 20 to 30% too narrow, by our tests."], "values": {"mean_charges_e": {"Sr": 1.58, "Lu": 2.14, "O": -1.48}, "mean_basin_volumes_Å3": {"Sr": 18.0, "Lu": 12.1, "O": 15.9}}, "structure": {"cell": {"a": 5.862, "c": 24.71}, "sites": [["Sr", "3a", 0, 0, 0], ["Sr", "3a", 0, 0, 0.1704], ["Sr", "3a", 0, 0, 0.568], ["Lu", "3a", 0, 0, 0.3047], ["Lu", "3a", 0, 0, 0.4296], ["Lu", "3a", 0, 0, 0.743], ["Lu", "3a", 0, 0, 0.8685], ["O", "9b", 0.0218, 0.6133, 0.0351], ["O", "9b", 0.0821, 0.3449, 0.4775], ["O", "9b", 0.0875, 0.7491, 0.9188]], "relaxed_in": "r²SCAN", "starting_structure": "a guess, made by putting other elements into another crystal's structure, and relaxing or resizing it with learned potentials"}, "ground_state": {"method": "r²SCAN", "program": "our DFT code", "energy_above_hull_meV_per_atom": 53, "magnetic_order": "none"}, "run_times": {"this_property": ["Our DFT code, r²SCAN single point with Bader charges (16 atoms, 196 k-points): 25 s on 4 vCPUs (AMD EPYC)."]}}